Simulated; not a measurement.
{"property": "local vibrational modes of a defect", "host": "wurtzite GaN", "formula": "GaN", "defect": "Fe on a site of Ga paired with Si on a site of Ga", "symbol": "Fe_Ga–Si_Ga", "charge": "0", "space_group_of_the_host": "P6_3mc", "series": ["Local modes of Si on a site of Ga paired with another defect, in wurtzite GaN", "Local modes of Fe_Ga–Si_Ga in wurtzite GaN, by charge", "Local modes of Fe_Ga–Si_Ga(0) across hosts"], "method": "Every value is calculated by DFT, and not measured, in the plane-wave PAW program VASP 6.6.1, and is in the meta-GGA r²SCAN unless it's under another method's name. The cell has 72 sites, on the lattice of r²SCAN in our DFT code, with one mean-value k-point, a cutoff of 500 eV and the PAW files Fe_pv, Ga_d_GW, N_GW_new and Si. Each run began with a rough one in PBEsol. The form and spin that it starts from were the lowest at this charge in HSE06, in a search of many sites, shapes and spins in our DFT code, on an earlier build, in which this charge is stable for some Fermi levels. That leaves out states whose carrier spreads into the host's bands. Such a search misses a lower form in about 4% of cases. r²SCAN relaxed that start, and moved the light atom (Si#1) by ±0.02 Å along three axes. The other force constants began as the perfect supercell's in r²SCAN, with guessed springs for new bonds. Those that a local mode needs were then calculated, by further moves along it, until at least 95% of it lay along calculated moves. That analysis is by our own code. To compare methods, the screened hybrid HSE06 and the GGAs PBEsol and RPBE were each set to relax the defect in that cell, and to move it there along the highest of those modes, up to three (only the highest of a degenerate set), allowing for a small change in their shape. All keep that one lattice. Each method's own would change its values. There is no dispersion term, spin–orbit coupling, temperature or zero-point expansion of the lattice.", "lab_check": "For modes of heavier atoms, r²SCAN passed a check against 45 measured lines in semiconductors, with none in an oxide. It found no mode for one. Its harmonic values of the rest were 2.0% off on average and 9% at worst, and its changes between defects in one host were 8% off, with the right sign in 269 of the 270 that were over 3%. HSE06 was about 2% off, and PBEsol and RPBE 3 to 4% too low. Over both H and heavier atoms, 45 isotope shifts were 4.6% off. Most of the measured lines were read in abstracts, reviews and tables, and no mode in a gap of the host's bands was among them.", "known_error": "In 95 defects in oxides, nitrides and other crystals with wide gaps, a cell of about twice this size changed local modes by 0.5% on average and 2.6% at most, but for one that relaxed otherwise. A 2×2×2 k-mesh changed those of about 120 defects by 0.2% on average and 3% at most. Harder PAW files at 950 eV changed 115 defects' modes by 0.5% on average and 7% at most. Moving every atom changed three defects' by at most 0.2%. A mode near a band's edge can count as local in one cell and not in another, and one can be missed if it's weakly localised, above all in a gap, or if it lies mostly on a displaced neighbour. Under 1,000 cm⁻¹ HSE06's values, which come from its forces, are now and then rough. ", "definitions": "A local mode here lies outside the perfect crystal's phonon bands (over 1% above their top, or in a gap and 2.5% clear of them), and has at least 30% of its kinetic energy on the light atoms and their neighbours. The defect's other atoms may have modes of their own, which are given apart, and only where they were calculated and lie over 2% above the bands. The point group is that of the atoms within about 3 Å of the defect, to 0.05 Å. Modes that it makes degenerate are given as one, at their mean, since the cell's shape and its k-points can split them, and can lower the point group too. Wavenumbers are harmonic unless they're called anharmonic, and are for each element's commonest isotope. Whether a mode shows in infrared absorption or Raman scattering isn't calculated. A light atom's force constants and own wavenumbers are with every other atom held, along its three principal axes, and aren't lines of a spectrum. Its quartiles are those of the wavenumbers among which its kinetic energy along that axis is shared once all atoms move. Inside the host's bands these are rough, since they rest mostly on the perfect crystal's force constants, and are no sharp lines. A small v is a vacancy.", "structure_in_r²SCAN": {"shape": "One Fe lies on a 4-fold site of Ga, with 4 N at 2.00 to 2.12 Å. One Si lies on a 4-fold site of Ga, with 4 N at 1.74 to 1.79 Å. Those two atoms are 3.21 Å apart.", "point_group": "C1", "atoms_Å": {"Si#1": "0.000 0.000 0.000", "N#2": "-0.053 1.626 -0.610", "N#3": "1.463 -0.844 -0.581", "N#4": "-1.448 -0.874 -0.576", "N#5": "0.013 -0.001 1.792", "Fe#6": "1.630 2.764 -0.023", "N#7": "3.258 1.802 -0.677", "Ga#8": "-1.560 2.724 0.008", "Ga#9": "-1.550 -2.773 0.019"}, "largest_force_left_eV/Å": 0.007}, "electrons_in_r²SCAN": {"net_spin_μB": 4, "moments_in_the_atoms'_spheres_μB": {"Fe#6": 3.43, "N#7": 0.06}, "least_gap_within_one_spin_at_the_k_point_eV": 0.94, "energies_of_other_net_spins_above_it_unrelaxed_eV": {"2 μB": 1.11, "6 μB": 1.56}}, "top_of_the_host's_phonon_bands_in_r²SCAN": "742 cm⁻¹, from the force constants of a perfect cell of 156 sites. Those lack the long-range field of the longest longitudinal optical waves, which may lie higher, or in a gap. Without that field a gap among the optical bands can also close, and a mode in it then isn't listed.", "local_modes": [{"r²SCAN_wavenumber_cm⁻¹": 836, "degeneracy": 1, "lies": "13% above the host's phonon bands", "motion": "It mainly stretches N#2–Si#1.", "shares_of_its_kinetic_energy": {"N#2": 0.68, "Si#1": 0.25}, "moves_for_a_longest_of_1": {"Si#1": "0.03 -0.41 0.15", "N#2": "-0.13 0.92 -0.38", "N#7": "-0.01 0.06 -0.02"}, "changes_of_bonds_with_those_moves": {"Si#1–N#2": 1.43, "Si#1–N#3": -0.17, "Si#1–N#4": -0.1, "Si#1–N#5": -0.13}, "direction_of_Si#1's_move": "70° from the c axis", "isotopes_in_r²SCAN": [{"change": "³⁰Si in place of ²⁸Si at Si#1", "wavenumber_cm⁻¹": 829, "shift_cm⁻¹": -6.8}, {"change": "¹⁵N in place of ¹⁴N at N#2", "wavenumber_cm⁻¹": 817, "shift_cm⁻¹": -18.4}], "by_method_cm⁻¹": {"r²SCAN": 836, "HSE06": 843, "PBEsol": 807, "RPBE": 827}, "methods'_range_as_%_of_their_mean": 4.3}, {"r²SCAN_wavenumber_cm⁻¹": 768, "degeneracy": 1, "lies": "4% above the host's phonon bands, but so near them that the longest longitudinal optical waves, which the cell lacks, may reach it", "motion": "It mainly stretches N#4–Si#1.", "shares_of_its_kinetic_energy": {"N#4": 0.49, "Si#1": 0.21, "N#3": 0.05}, "moves_for_a_longest_of_1": {"Si#1": "0.44 0.13 0.07", "N#2": "-0.03 0.04 0.00", "N#3": "-0.29 0.10 0.09", "N#4": "-0.79 -0.55 -0.27", "N#5": "-0.09 -0.03 0.03", "N#7": "0.06 0.12 0.00"}, "changes_of_bonds_with_those_moves": {"Si#1–N#3": -0.59, "Si#1–N#4": 1.44}, "direction_of_Si#1's_move": "82° from the c axis", "isotopes_in_r²SCAN": [{"change": "³⁰Si in place of ²⁸Si at Si#1", "wavenumber_cm⁻¹": 762, "shift_cm⁻¹": -6.0}, {"change": "¹⁵N in place of ¹⁴N at N#4", "wavenumber_cm⁻¹": 753, "shift_cm⁻¹": -14.8}], "by_method_cm⁻¹": {"r²SCAN": 768, "HSE06": 777, "PBEsol": 747, "RPBE": 765}, "methods'_range_as_%_of_their_mean": 3.9}, {"r²SCAN_wavenumber_cm⁻¹": 767, "degeneracy": 1, "lies": "3% above the host's phonon bands, but so near them that the longest longitudinal optical waves, which the cell lacks, may reach it", "motion": "It mainly stretches N#3–Si#1.", "shares_of_its_kinetic_energy": {"N#3": 0.55, "Si#1": 0.12, "N#4": 0.11, "N#5": 0.03, "N#2": 0.02}, "moves_for_a_longest_of_1": {"Si#1": "-0.20 0.22 0.13", "N#2": "0.01 0.17 -0.09", "N#3": "0.78 -0.53 -0.33", "N#4": "-0.32 -0.28 -0.15", "N#5": "0.04 -0.05 0.22", "N#7": "0.04 -0.07 -0.03"}, "changes_of_bonds_with_those_moves": {"Si#1–N#3": 1.31, "Si#1–N#4": 0.43}, "isotopes_in_r²SCAN": [{"change": "³⁰Si in place of ²⁸Si at Si#1", "wavenumber_cm⁻¹": 765, "shift_cm⁻¹": -1.8}, {"change": "¹⁵N in place of ¹⁴N at N#3", "wavenumber_cm⁻¹": 752, "shift_cm⁻¹": -14.3}], "by_method_cm⁻¹": {"r²SCAN": 767, "HSE06": 772, "PBEsol": 742, "RPBE": 760}, "methods'_range_as_%_of_their_mean": 4.1}, {"r²SCAN_wavenumber_cm⁻¹": 758, "degeneracy": 1, "lies": "2% above the host's phonon bands, but so near them that the longest longitudinal optical waves, which the cell lacks, may reach it", "motion": "It mainly stretches N#5–Si#1.", "shares_of_its_kinetic_energy": {"N#5": 0.52, "Si#1": 0.17}, "moves_for_a_longest_of_1": {"Si#1": "0.03 -0.03 -0.41", "N#2": "-0.02 0.12 0.03", "N#3": "0.01 -0.01 0.08", "N#4": "-0.07 -0.03 0.06", "N#5": "0.01 -0.02 1.00", "N#7": "0.06 0.08 0.03"}, "changes_of_bonds_with_those_moves": {"Si#1–N#3": -0.19, "Si#1–N#5": 1.4}, "isotopes_in_r²SCAN": [{"change": "³⁰Si in place of ²⁸Si at Si#1", "wavenumber_cm⁻¹": 754, "shift_cm⁻¹": -4.5}, {"change": "¹⁵N in place of ¹⁴N at N#5", "no_value": "It then mixes with other modes, or no longer counts as local."}]}, {"r²SCAN_wavenumber_cm⁻¹": 478, "degeneracy": 1, "lies": "in the gap between the host's phonon bands, from 342 to 538 cm⁻¹", "motion": "It's mostly a motion of other atoms, with under a tenth of its kinetic energy on Si#1.", "shares_of_its_kinetic_energy": {"N#2": 0.56, "N#4": 0.08, "N#7": 0.07, "N#5": 0.06, "N#3": 0.05, "Si#1": 0.04}, "moves_for_a_longest_of_1": {"Si#1": "-0.15 -0.12 -0.04", "N#2": "0.87 0.22 0.43", "N#3": "-0.20 -0.24 -0.02", "N#4": "-0.21 0.23 -0.20", "N#5": "-0.20 -0.24 -0.03", "Fe#6": "-0.07 -0.01 -0.03", "N#7": "0.30 -0.17 -0.11", "Ga#8": "-0.08 0.02 0.00"}, "changes_of_bonds_with_those_moves": {"Si#1–N#2": 0.12}, "isotopes_in_r²SCAN": [{"change": "³⁰Si in place of ²⁸Si at Si#1", "wavenumber_cm⁻¹": 477, "shift_cm⁻¹": -0.7}, {"change": "¹⁵N in place of ¹⁴N at N#2", "wavenumber_cm⁻¹": 469, "shift_cm⁻¹": -9.1}]}, {"r²SCAN_wavenumber_cm⁻¹": 404, "degeneracy": 1, "lies": "in the gap between the host's phonon bands, from 342 to 538 cm⁻¹", "shares_of_its_kinetic_energy": {"Si#1": 0.42, "N#2": 0.09, "N#3": 0.09, "Ga#8": 0.07, "N#4": 0.06, "N#5": 0.05}, "moves_for_a_longest_of_1": {"Si#1": "-0.64 0.70 -0.33", "N#2": "-0.20 0.59 -0.24", "N#3": "-0.52 0.39 -0.08", "N#4": "-0.38 0.29 -0.18", "N#5": "-0.29 0.31 -0.26", "Fe#6": "-0.06 -0.05 -0.01", "N#7": "-0.04 0.04 0.05", "Ga#8": "0.16 -0.19 -0.03", "Ga#9": "-0.01 -0.07 0.02"}, "changes_of_bonds_with_those_moves": {"Si#1–N#2": -0.14, "Si#1–N#3": 0.16}, "direction_of_Si#1's_move": "71° from the c axis", "isotopes_in_r²SCAN": [{"change": "³⁰Si in place of ²⁸Si at Si#1", "wavenumber_cm⁻¹": 398, "shift_cm⁻¹": -5.8}]}, {"r²SCAN_wavenumber_cm⁻¹": 396, "degeneracy": 1, "lies": "in the gap between the host's phonon bands, from 342 to 538 cm⁻¹", "shares_of_its_kinetic_energy": {"Si#1": 0.42, "N#5": 0.12, "N#3": 0.08, "N#4": 0.04, "N#2": 0.04}, "moves_for_a_longest_of_1": {"Si#1": "0.39 -0.10 -0.91", "N#2": "0.18 0.08 -0.36", "N#3": "0.36 -0.13 -0.50", "N#4": "0.17 -0.04 -0.43", "N#5": "0.15 -0.11 -0.71", "Ga#8": "-0.05 0.04 0.02"}, "changes_of_bonds_with_those_moves": {"Si#1–N#3": -0.15, "Si#1–N#5": 0.2}, "direction_of_Si#1's_move": "24° from the c axis", "isotopes_in_r²SCAN": [{"change": "³⁰Si in place of ²⁸Si at Si#1", "wavenumber_cm⁻¹": 391, "shift_cm⁻¹": -5.8}]}, {"r²SCAN_wavenumber_cm⁻¹": 382, "degeneracy": 1, "lies": "in the gap between the host's phonon bands, from 342 to 538 cm⁻¹", "shares_of_its_kinetic_energy": {"Si#1": 0.37, "N#2": 0.15, "N#4": 0.1, "Ga#9": 0.08, "N#3": 0.04, "Fe#6": 0.04, "N#5": 0.03}, "moves_for_a_longest_of_1": {"Si#1": "0.67 0.70 0.23", "N#2": "0.62 0.64 0.13", "N#3": "0.34 0.27 0.10", "N#4": "0.54 0.47 0.19", "N#5": "0.23 0.29 0.19", "Fe#6": "-0.12 -0.16 -0.06", "N#7": "0.12 -0.03 -0.03", "Ga#8": "0.00 -0.09 0.00", "Ga#9": "-0.09 -0.28 0.03"}, "changes_of_bonds_with_those_moves": {"Si#1–N#4": 0.24}, "direction_of_Si#1's_move": "77° from the c axis", "isotopes_in_r²SCAN": [{"change": "³⁰Si in place of ²⁸Si at Si#1", "wavenumber_cm⁻¹": 377, "shift_cm⁻¹": -4.9}]}], "light_atoms_in_r²SCAN": [{"atom": "Si#1", "neighbours_Å": {"N#2": 1.737, "N#3": 1.786, "N#4": 1.786, "N#5": 1.792}, "principal_axes": [{"axis": "0.14 -0.93 0.35", "force_constant_eV/Å²": 33.6, "own_wavenumber_cm⁻¹": 572, "quartiles_cm⁻¹": [380, 400, 840]}, {"axis": "0.90 -0.03 -0.44", "force_constant_eV/Å²": 28.7, "own_wavenumber_cm⁻¹": 528, "quartiles_cm⁻¹": [380, 400, 670]}, {"axis": "0.42 0.38 0.83", "force_constant_eV/Å²": 27.8, "own_wavenumber_cm⁻¹": 520, "quartiles_cm⁻¹": [380, 400, 660]}]}], "bonds_by_method_Å": {"mean from Si#1 to N#2, N#3, N#4 and N#5": {"r²SCAN": 1.775, "HSE06": 1.776, "PBEsol": 1.785, "RPBE": 1.776}}, "host_crystal": {"primitive_cell_Å": ["3.1839 0.0000 0.0000", "-1.5920 2.7574 0.0000", "0.0000 0.0000 5.1846"], "supercell_matrices": {"72 sites": [[-2, 1, 1], [2, -1, 1], [3, 3, 1]]}}, "run_times": ["r²SCAN relaxation, force constants and local modes, in VASP, in the small cell (72 atoms): 12,970 s on 16 vCPUs (AMD EPYC).", "HSE06 relaxation and displacements, in VASP, in the small cell (72 atoms): 18,754 s on 32 vCPUs (Intel Xeon).", "PBEsol relaxation and displacements, in VASP, in the small cell, begun again by direct minimisation as density mixing had failed (72 atoms): 2,787 s on 16 vCPUs (AMD EPYC).", "RPBE relaxation and displacements, in VASP, in the small cell, begun again by direct minimisation as density mixing had failed (72 atoms): 2,094 s on 16 vCPUs (AMD EPYC).", "r²SCAN single point at another spin, in VASP, in the small cell, 2 runs (72 atoms): 244 to 566 s each on 16 vCPUs (AMD EPYC)."]}